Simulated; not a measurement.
{"series": "On bare MgO(100), one Mg atom takes 2 Cl and then one THF after another", "what_changes": "their number", "about": "These values are gathered from the members' own records, and the series may have further members that aren't given here. A pair of members is compared in the methods that have both. The methods disagree on it if two put it in opposite orders, each by more than any stated margin, and it's otherwise too close to tell if one is within that margin. Signs are counted likewise. A percentage is null where the mean size is within the margin. Agreement between methods doesn't show that they're right.", "quantities": [{"quantity": "the energy to take up the last ligand, in eV", "methods_and_checks": ["A model of a step in thermal atomic layer etching. Materials and reagents are varied systematically, so this pair needn't be a known or workable etch. Each value is the energy of its equation's right side less the left, so a large positive one is a very unfavourable step. What isn't in square brackets is a gas. Each gas is the one written molecule, though some would condense or form dimers, as those of Al and Ga do strongly. Plane-wave PAW DFT, with no zero-point terms. Learned potentials proposed the structures, r²SCAN+rVV10 converged them, and any other method is a single point on those. RPBE has no dispersion term, so can put a state that dispersion binds, as it does a large adsorbed molecule, far too high. This sort of step hasn't been checked against measurements on surfaces. With two or more ligands on the atom, one search alone can miss a far lower form. "], "members": [{"member": "1", "note": "[Mg with 2 Cl, 2 H] + THF → [Mg with 2 Cl and 1 THF, 2 H]. THF is tetrahydrofuran.", "r²SCAN+rVV10": -1.19, "HSE06-D3(BJ)": -1.2, "rev-vdW-DF2": -1.01, "RPBE": -0.08, "ωB97M-V": -1.23}, {"member": "2", "note": "[Mg with 2 Cl and 1 THF, 2 H] + THF → [Mg with 2 Cl and 2 THF, 2 H]. With 2 Cl and 2 THF, the Mg atom has moved 2.9 Å from its site, and is already partly removed. THF is tetrahydrofuran. By a learned potential, the surface with 2 Cl and 2 THF on its Mg atom and 2 H on its O atoms is metastable by about 0.7 eV.", "r²SCAN+rVV10": -0.41, "HSE06-D3(BJ)": -0.39, "rev-vdW-DF2": -0.31, "RPBE": 0.53, "ωB97M-V": -0.53}], "agreement": {"margin": 0.03, "all methods but RPBE": {"on_each_member's_sign": {"agree": 2, "disagree": 0}, "on_each_pair's_order": {"agree": 1, "disagree": 0}}, "all methods": {"on_each_member's_sign": {"agree": 1, "disagree": 1}, "on_each_pair's_order": {"agree": 1, "disagree": 0}}, "HSE06-D3(BJ) against r²SCAN+rVV10": {"on_each_member's_sign": {"agree": 2, "disagree": 0}, "on_each_pair's_order": {"agree": 1, "disagree": 0}, "mean_difference": 0.005, "mean_absolute_difference_as_percent_of_the_mean_size": 1.9, "mean_absolute_difference_in_changes_between_members_as_percent_of_their_mean_size": 3.8}, "rev-vdW-DF2 against r²SCAN+rVV10": {"on_each_member's_sign": {"agree": 2, "disagree": 0}, "on_each_pair's_order": {"agree": 1, "disagree": 0}, "mean_difference": 0.14, "mean_absolute_difference_as_percent_of_the_mean_size": 17.5, "mean_absolute_difference_in_changes_between_members_as_percent_of_their_mean_size": 10.3}, "ωB97M-V against r²SCAN+rVV10": {"on_each_member's_sign": {"agree": 2, "disagree": 0}, "on_each_pair's_order": {"agree": 1, "disagree": 0}, "mean_difference": -0.08, "mean_absolute_difference_as_percent_of_the_mean_size": 10.0, "mean_absolute_difference_in_changes_between_members_as_percent_of_their_mean_size": 10.3}, "RPBE against r²SCAN+rVV10": {"on_each_member's_sign": {"agree": 1, "disagree": 1}, "on_each_pair's_order": {"agree": 1, "disagree": 0}, "mean_difference": 1.02, "mean_absolute_difference_as_percent_of_the_mean_size": 128.1, "mean_absolute_difference_in_changes_between_members_as_percent_of_their_mean_size": 21.8}}}, {"quantity": "the energy for the atom to leave with its ligands, in eV", "methods_and_checks": ["A model of a step in thermal atomic layer etching. Materials and reagents are varied systematically, so this pair needn't be a known or workable etch. Each value is the energy of its equation's right side less the left, so a large positive one is a very unfavourable step. What isn't in square brackets is a gas. Each gas is the one written molecule, though some would condense or form dimers, as those of Al and Ga do strongly. Plane-wave PAW DFT, with no zero-point terms. Learned potentials proposed the structures, r²SCAN+rVV10 converged them, and any other method is a single point on those. RPBE has no dispersion term, so can put a state that dispersion binds, as it does a large adsorbed molecule, far too high. This sort of step hasn't been checked against measurements on surfaces. With two or more ligands on the atom, one search alone can miss a far lower form. "], "members": [{"member": "1", "note": "[Mg with 2 Cl and 1 THF, 2 H] → [vacancy, 2 H] + MgCl₂(THF).", "r²SCAN+rVV10": 3.27, "HSE06-D3(BJ)": 3.72, "rev-vdW-DF2": 2.81, "RPBE": 1.28, "ωB97M-V": 3.23}, {"member": "2", "note": "[Mg with 2 Cl and 2 THF, 2 H] → [vacancy, 2 H] + MgCl₂(THF)₂. With 2 Cl and 2 THF, the Mg atom has moved 2.9 Å from its site, and is already partly removed. By a learned potential, the surface with 2 Cl and 2 THF on its Mg atom and 2 H on its O atoms is metastable by about 0.7 eV.", "r²SCAN+rVV10": 2.53, "HSE06-D3(BJ)": 3.02, "rev-vdW-DF2": 2.09, "RPBE": 0.13, "ωB97M-V": 2.63}], "agreement": {"margin": 0.03, "all methods but RPBE": {"on_each_member's_sign": {"agree": 2, "disagree": 0}, "on_each_pair's_order": {"agree": 1, "disagree": 0}}, "all methods": {"on_each_member's_sign": {"agree": 2, "disagree": 0}, "on_each_pair's_order": {"agree": 1, "disagree": 0}}, "HSE06-D3(BJ) against r²SCAN+rVV10": {"on_each_member's_sign": {"agree": 2, "disagree": 0}, "on_each_pair's_order": {"agree": 1, "disagree": 0}, "mean_difference": 0.47, "mean_absolute_difference_as_percent_of_the_mean_size": 16.2, "mean_absolute_difference_in_changes_between_members_as_percent_of_their_mean_size": 5.4}, "rev-vdW-DF2 against r²SCAN+rVV10": {"on_each_member's_sign": {"agree": 2, "disagree": 0}, "on_each_pair's_order": {"agree": 1, "disagree": 0}, "mean_difference": -0.45, "mean_absolute_difference_as_percent_of_the_mean_size": 15.5, "mean_absolute_difference_in_changes_between_members_as_percent_of_their_mean_size": 2.7}, "ωB97M-V against r²SCAN+rVV10": {"on_each_member's_sign": {"agree": 2, "disagree": 0}, "on_each_pair's_order": {"agree": 1, "disagree": 0}, "mean_difference": 0.03, "mean_absolute_difference_as_percent_of_the_mean_size": 2.4, "mean_absolute_difference_in_changes_between_members_as_percent_of_their_mean_size": 18.9}, "RPBE against r²SCAN+rVV10": {"on_each_member's_sign": {"agree": 2, "disagree": 0}, "on_each_pair's_order": {"agree": 1, "disagree": 0}, "mean_difference": -2.19, "mean_absolute_difference_as_percent_of_the_mean_size": 75.7, "mean_absolute_difference_in_changes_between_members_as_percent_of_their_mean_size": 55.4}}}, {"quantity": "the energy of the whole removal from this site, in eV", "methods_and_checks": ["A model of a step in thermal atomic layer etching. Materials and reagents are varied systematically, so this pair needn't be a known or workable etch. Each value is the energy of its equation's right side less the left, so a large positive one is a very unfavourable step. What isn't in square brackets is a gas. Each gas is the one written molecule, though some would condense or form dimers, as those of Al and Ga do strongly. Plane-wave PAW DFT, with no zero-point terms. Learned potentials proposed the structures, r²SCAN+rVV10 converged them, and any other method is a single point on those. RPBE has no dispersion term, so can put a state that dispersion binds, as it does a large adsorbed molecule, far too high. This sort of step hasn't been checked against measurements on surfaces. With two or more ligands on the atom, one search alone can miss a far lower form. "], "members": [{"member": "1", "note": "[surface] + 2 HCl + THF → [vacancy, 2 H] + MgCl₂(THF).", "r²SCAN+rVV10": -0.29, "HSE06-D3(BJ)": -0.03, "rev-vdW-DF2": -0.19, "RPBE": -0.15, "ωB97M-V": -0.25}, {"member": "2", "note": "[surface] + 2 HCl + 2 THF → [vacancy, 2 H] + MgCl₂(THF)₂.", "r²SCAN+rVV10": -1.44, "HSE06-D3(BJ)": -1.13, "rev-vdW-DF2": -1.21, "RPBE": -0.77, "ωB97M-V": -1.39}], "agreement": {"margin": 0.03, "all methods but RPBE": {"on_each_member's_sign": {"agree": 1, "disagree": 0, "too_close_to_tell": 1}, "on_each_pair's_order": {"agree": 1, "disagree": 0}}, "all methods": {"on_each_member's_sign": {"agree": 1, "disagree": 0, "too_close_to_tell": 1}, "on_each_pair's_order": {"agree": 1, "disagree": 0}}, "HSE06-D3(BJ) against r²SCAN+rVV10": {"on_each_member's_sign": {"agree": 1, "disagree": 0, "too_close_to_tell": 1}, "on_each_pair's_order": {"agree": 1, "disagree": 0}, "mean_difference": 0.285, "mean_absolute_difference_as_percent_of_the_mean_size": 32.9, "mean_absolute_difference_in_changes_between_members_as_percent_of_their_mean_size": 4.3}, "rev-vdW-DF2 against r²SCAN+rVV10": {"on_each_member's_sign": {"agree": 2, "disagree": 0}, "on_each_pair's_order": {"agree": 1, "disagree": 0}, "mean_difference": 0.165, "mean_absolute_difference_as_percent_of_the_mean_size": 19.1, "mean_absolute_difference_in_changes_between_members_as_percent_of_their_mean_size": 11.3}, "ωB97M-V against r²SCAN+rVV10": {"on_each_member's_sign": {"agree": 2, "disagree": 0}, "on_each_pair's_order": {"agree": 1, "disagree": 0}, "mean_difference": 0.045, "mean_absolute_difference_as_percent_of_the_mean_size": 5.2, "mean_absolute_difference_in_changes_between_members_as_percent_of_their_mean_size": 0.9}, "RPBE against r²SCAN+rVV10": {"on_each_member's_sign": {"agree": 2, "disagree": 0}, "on_each_pair's_order": {"agree": 1, "disagree": 0}, "mean_difference": 0.405, "mean_absolute_difference_as_percent_of_the_mean_size": 46.8, "mean_absolute_difference_in_changes_between_members_as_percent_of_their_mean_size": 46.1}}}, {"quantity": "the energy of the whole removal from the bulk crystal, in eV", "methods_and_checks": ["A model of a step in thermal atomic layer etching. Materials and reagents are varied systematically, so this pair needn't be a known or workable etch. Each value is the energy of its equation's right side less the left, so a large positive one is a very unfavourable step. What isn't in square brackets is a gas. Each gas is the one written molecule, though some would condense or form dimers, as those of Al and Ga do strongly. Plane-wave PAW DFT, with no zero-point terms. Learned potentials proposed the structures, r²SCAN+rVV10 converged them, and any other method is a single point on those. RPBE has no dispersion term, so can put a state that dispersion binds, as it does a large adsorbed molecule, far too high. This sort of step hasn't been checked against measurements on surfaces. With two or more ligands on the atom, one search alone can miss a far lower form. "], "members": [{"member": "1", "note": "[Mg's share of the crystal] + 2 HCl + THF → MgCl₂(THF) + H₂O.", "r²SCAN+rVV10": 0.16, "HSE06-D3(BJ)": 0.33, "rev-vdW-DF2": 0.07, "RPBE": -0.37, "ωB97M-V": 0.13}, {"member": "2", "note": "[Mg's share of the crystal] + 2 HCl + 2 THF → MgCl₂(THF)₂ + H₂O.", "r²SCAN+rVV10": -0.99, "HSE06-D3(BJ)": -0.77, "rev-vdW-DF2": -0.95, "RPBE": -0.99, "ωB97M-V": -1.0}], "agreement": {"margin": 0.03, "all methods but RPBE": {"on_each_member's_sign": {"agree": 2, "disagree": 0}, "on_each_pair's_order": {"agree": 1, "disagree": 0}}, "all methods": {"on_each_member's_sign": {"agree": 1, "disagree": 1}, "on_each_pair's_order": {"agree": 1, "disagree": 0}}, "HSE06-D3(BJ) against r²SCAN+rVV10": {"on_each_member's_sign": {"agree": 2, "disagree": 0}, "on_each_pair's_order": {"agree": 1, "disagree": 0}, "mean_difference": 0.195, "mean_absolute_difference_as_percent_of_the_mean_size": 33.9, "mean_absolute_difference_in_changes_between_members_as_percent_of_their_mean_size": 4.3}, "rev-vdW-DF2 against r²SCAN+rVV10": {"on_each_member's_sign": {"agree": 2, "disagree": 0}, "on_each_pair's_order": {"agree": 1, "disagree": 0}, "mean_difference": -0.025, "mean_absolute_difference_as_percent_of_the_mean_size": 11.3, "mean_absolute_difference_in_changes_between_members_as_percent_of_their_mean_size": 11.3}, "ωB97M-V against r²SCAN+rVV10": {"on_each_member's_sign": {"agree": 2, "disagree": 0}, "on_each_pair's_order": {"agree": 1, "disagree": 0}, "mean_difference": -0.02, "mean_absolute_difference_as_percent_of_the_mean_size": 3.5, "mean_absolute_difference_in_changes_between_members_as_percent_of_their_mean_size": 1.7}, "RPBE against r²SCAN+rVV10": {"on_each_member's_sign": {"agree": 1, "disagree": 1}, "on_each_pair's_order": {"agree": 1, "disagree": 0}, "mean_difference": -0.265, "mean_absolute_difference_as_percent_of_the_mean_size": 46.1, "mean_absolute_difference_in_changes_between_members_as_percent_of_their_mean_size": 46.1}}}]}